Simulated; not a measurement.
{"property": "segregation of a dopant, solute or vacancy to a planar fault", "host": "GaP", "host_structure": "zinc-blende", "fault": "antiphase boundary on (1 1 0)", "guest": "Tl on a site of Ga, neutral", "series": ["Guests on sites of Ga at the antiphase boundary on (1 1 0) in zinc-blende GaP"], "definition": "A segregation energy is that of the cell with the guest at a site, less that with it at the reference, 8.7 Å from the fault's middle. A negative one means that the fault binds the guest. The two elements change places across the boundary, so that as built like atoms bond, as many of each. As the clean fault relaxed, its two sides moved 0.4 Å sideways from the ideal structure's. The record is for this charge alone, which needn't be the stable one.", "method": "r²SCAN in VASP 6.6.1, with plane waves and PAW, in a fixed periodic cell of 216 sites, in which the faults lie 17 Å apart and the guest 10.9 Å from its images. The learned potential PET-MAD, which knows no charge, relaxed 20 starts, with the guest or its neighbours pushed off each site. r²SCAN relaxed every atom, from each ideal site, shaken and without symmetry. It took the PAW files P, Ga and Tl_d, and our own optimiser moved the atoms. Any Bader charges are critic2's, on VASP's grid, and any moments are within the PAW spheres. The plane waves had a cutoff of 350 eV, with Gaussian smearing of 0.01 eV, and energies are taken to zero width. The k-mesh was 2×2×1, shifted off Γ. Each final structure was run with and without spin, unless it had closed shells and a gap of over 0.4 eV, and the lower state kept. HSE06 and PBEsol repeated the main sites as single points on r²SCAN's structures, at 350 and 350 eV. The structures were scaled by 1.001 for PBEsol, which brings the pure host to that functional's own volume. HSE06 began from r²SCAN's spin, at the one k-point (¼, ¼, ¼) and with a coarser grid for the orbitals, and its energies add r²SCAN's change from those to its own mesh and grid. There is no spin–orbit coupling, and no vibration or temperature. Neighbours are listed out to 2.89 Å, or to 1.22 times the nearest one's distance if that is more. The clean fault's and the perfect crystal's values are from smaller cells, with their own meshes and cutoffs.", "known_errors": "No segregation energy has been checked against a measurement. Wider or longer cells moved ten guests' energies by 0.003 eV (3%) on average, and at most by 0.019. A search with about three times the starts, and harder shakes, changed one of 32 cases drawn at random by over 0.01 eV: an interstitial H, by 0.08. None of those guests had a lone pair. Any checks and tests that are quoted were made in another program, our DFT code, on like cells. On 33 cases in semiconductors, the two programs' segregation energies differed on average by 0.005 eV (2%) in r²SCAN and 0.004 (2%) in HSE06, and at most by 0.04 of 1.5 eV.", "doubts": ["Some of these results are doubtful; see the notes after them."], "segregation_energy_on_the_site_nearest_the_fault's_middle_eV": {"r2SCAN": -0.27, "HSE06": -0.25, "PBEsol": -0.238}, "agreement": "The methods agree on the sign. They span 0.032, or 13% of their mean size.", "sites": [{"height_ang": -0.92, "segregation_energy_eV": {"r2SCAN": -0.27, "HSE06": -0.25, "PBEsol": -0.238}, "r2SCAN": {"without_the_guest": {"neighbours_ang": "1 P at 2.362, 2 P at 2.398, 1 Ga at 2.407"}, "neighbours_ang": "1 Ga at 2.528, 1 P at 2.558, 2 P at 2.590", "move_off_the_site_ang": 0.13, "bader_charge_e": 0.3, "gap_on_a_mesh_that_misses_the_band_edges_eV": 1.71}}, {"height_ang": -2.88, "segregation_energy_eV": {"r2SCAN": -0.12, "HSE06": -0.115, "PBEsol": -0.108}, "r2SCAN": {"without_the_guest": {"neighbours_ang": "2 P at 2.364, 1 P at 2.380, 1 P at 2.406"}, "neighbours_ang": "2 P at 2.540, 1 P at 2.559, 1 P at 2.573", "move_off_the_site_ang": 0.02, "bader_charge_e": 0.5, "gap_on_a_mesh_that_misses_the_band_edges_eV": 1.68}}, {"height_ang": -4.86, "segregation_energy_eV": {"r2SCAN": 0.019}, "r2SCAN": {"without_the_guest": {"neighbours_ang": "1 P at 2.353, 1 P at 2.359, 2 P at 2.367"}, "neighbours_ang": "2 P at 2.532, 2 P at 2.539", "move_off_the_site_ang": 0.01, "bader_charge_e": 0.5, "gap_on_a_mesh_that_misses_the_band_edges_eV": 1.7}}, {"height_ang": -6.76, "segregation_energy_eV": {"r2SCAN": -0.069}, "r2SCAN": {"without_the_guest": {"neighbours_ang": "2 P at 2.367, 2 P at 2.375"}, "neighbours_ang": "2 P at 2.540, 2 P at 2.552", "move_off_the_site_ang": 0.02, "bader_charge_e": 0.5, "gap_on_a_mesh_that_misses_the_band_edges_eV": 1.71}}, {"height_ang": 8.7, "role": "the reference", "stands_at_eV": 0.0, "r2SCAN": {"without_the_guest": {"neighbours_ang": "2 P at 2.361, 2 P at 2.368"}, "neighbours_ang": "4 P at 2.537", "move_off_the_site_ang": 0.0, "bader_charge_e": 0.5, "gap_on_a_mesh_that_misses_the_band_edges_eV": 1.71}}], "relaxation_volume_at_the_reference_from_the_cell's_pressure_r2SCAN_ang3": 11.6, "clean_fault_r2SCAN": {"energy_mJ_per_m2": 569, "expansion_along_the_normal_ang": 0.016, "volume_for_each_site_ang3": 20.44}, "perfect_crystal_r2SCAN": {"space_group": "F-43m (216)", "unstrained_cell_to_which_the_indices_refer": {"a_ang": 5.466, "b_ang": 5.466, "c_ang": 5.466, "alpha": 90.0, "beta": 90.0, "gamma": 90.0}, "bulk_modulus_at_fixed_shape_and_sites_GPa": 91, "unstrained_gap_on_its_own_denser_mesh_eV": 1.9}, "structures_r2SCAN": {"about": "The atoms are those nearest the guest, in Å from it, with z along the fault's normal.", "cell_ang": [[0.0, 10.933, 0.0], [-11.596, 0.0, 0.0], [0.0, 0.0, 34.819]], "at_a_height_of_-0.92_ang": ["Tl 0.000 0.000 0.000", "Ga 0.001 -1.612 1.947", "P -0.001 -1.229 -2.244", "P 2.029 1.604 -0.136", "P -2.029 1.604 -0.137", "P -1.955 2.633 1.807", "P 1.956 2.633 1.808", "Ga 1.945 -2.524 -2.089", "Ga -1.945 -2.525 -2.090", "P 0.002 -0.204 3.817", "Ga 3.875 0.113 -0.096", "Ga -3.875 0.113 -0.097", "P -1.971 -2.915 1.815", "P 1.972 -2.915 1.815", "Ga 0.000 0.220 -4.073", "Ga 1.949 3.000 -2.071", "Ga -1.951 3.000 -2.072", "Ga -1.941 1.154 3.709", "Ga 1.945 1.153 3.709"], "at_the_reference": ["Tl 0.000 0.000 0.000", "P 2.063 -1.477 0.001", "P 0.000 1.467 -2.070", "P -2.063 -1.476 0.001", "P -0.002 1.467 2.071", "Ga 3.887 -0.004 0.001", "Ga -3.889 -0.004 0.001", "Ga 0.002 -0.001 -3.898", "Ga -0.003 -0.001 3.900", "Ga 1.951 2.767 1.973", "Ga -1.953 2.767 -1.972", "Ga 1.955 2.767 -1.972", "Ga -1.956 -2.771 -1.967", "Ga -1.956 2.767 1.973", "Ga 1.957 -2.772 -1.968", "Ga 1.955 -2.772 1.969", "Ga -1.958 -2.772 1.968"]}, "notes_on_the_results": {"doubts": ["The two farthest sites differ by 0.069 eV, or 26% of the largest energy near the fault, so the reference is that uncertain."]}, "run_times": ["r²SCAN relaxation of the perfect crystal, in VASP (2 atoms): 101 s on 16 vCPUs (AMD EPYC).", "a search of a boundary's structures on the learned potential PET-MAD (36 atoms): 53 s on 16 vCPUs (AMD EPYC).", "r²SCAN relaxation of a fault, with single points of it and of the perfect crystal, in VASP (36 atoms): 2,203 s on 32 vCPUs (AMD EPYC).", "a search of a guest's sites and forms on the learned potential PET-MAD (216 atoms): 91 s on 16 vCPUs (Intel Xeon).", "r²SCAN runs of the wide cell without a guest, in VASP, 2 runs (216 atoms): 321 to 2,933 s each on 32 vCPUs (AMD EPYC).", "r²SCAN relaxation and single point of a guest at one site, in VASP, 5 runs (216 atoms): 1,665 to 4,048 s each on 32 vCPUs (AMD EPYC, Intel Xeon).", "HSE06 single points on r²SCAN's structures, in VASP, 3 runs (216 atoms): 2,026 to 2,615 s each on 32 vCPUs (AMD EPYC).", "PBEsol search for the perfect crystal's volume, in VASP (2 atoms): 11 s on 16 vCPUs (AMD EPYC).", "PBEsol single points on r²SCAN's structures, in VASP, 3 runs (216 atoms): 269 to 374 s each on 32 vCPUs (AMD EPYC)."]}